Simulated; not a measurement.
{"material": "P31c Ge₃N₄(10-10) on I-42d CuInS₂(101)", "family": "junctions of semiconductors and insulators", "design": {"substrate": "CuInS2", "film": "Ge3N4", "fit": 1}, "method": "One abrupt interface between two stoichiometric slabs in vacuum, at 0 K, with the film strained to the substrate. Indices are on the axes of each space group's standard setting. Each crystal was relaxed beforehand in r²SCAN+rVV10 in VASP. The learned potential PET-MAD ranked its faces and endings, and with D3 chose the arrangement, and but for magnetic metals and some other magnets set the film's thinning and inner displacements and each slab's far face, which DFT holds as they are. r²SCAN+rVV10 in our DFT code (PAW, 480 eV, dipole correction) relaxed up to 6 Å on each side of the interface, and the same atoms of each slab alone, for up to three pairs of endings. The values are those of the pair with the highest work of separation less the cost of its two cuts, which is the potential's less what the bare slabs gain in DFT. Band edges are those of the unstrained bulk crystals in HSE06, plus any spin–orbit shift from r²SCAN in VASP, lined up by the atoms' potentials in each slab's middle, and followed to the interface along any field there.", "check_against_measurements": {"summary": "The valence offsets were compared with published measurements on 103 pairs, whatever face was measured, and the conduction offsets on 40, many of them derived from measured gaps. They were 0.91 and 0.93 eV off (root mean square). Half of the valence offsets were within 0.38 eV, but 19 missed by over 1 eV, and the worst by 3.9 eV. Sorted afterwards, those with a face that is said to be made neutral by a partly filled plane, or with a warning of a field, did no better than predicting no change, and those with a gap of over 6 eV were about 1.2 eV off. The work and the dipole are unchecked. About a fifth of the library was added after this comparison: most of its magnets, ordered alloys and semimetals, every crystal of over 24 atoms, and those with Pr, Nd or a noble gas.", "properties": {"valence offset": {"bar": "missed, with a mean error in a change of 0.92 eV, against a bar of 0.35 and 1.76 for predicting no change", "least_change_taken_as_resolved": "0.95 eV"}, "conduction offset": {"bar": "missed, with a mean error in a change of 0.70 eV, against a bar of 0.35 and 1.42 for predicting no change", "least_change_taken_as_resolved": "0.95 eV"}}}, "known_limit": "Our DFT code often warns that a k-mesh, which is shifted off Γ, lacks the crystal's symmetry. For 107 bulk crystals with that warning, the HSE06 gaps were within 0.1 eV of VASP's. Its effect on the slabs is untested.", "warnings": ["Only those faces of Ge₃N₄ that have small cells were tried, so it may have one of lower energy.", "Nothing tests how far the two crystals would react in time, or whether this interface could be grown. Other faces, endings or oxygen contents can give very different values."], "caution": "Some of these results are doubtful; see the notes after them.", "substrate": {"formula": "CuInS2", "space_group": "I-42d", "lattice_lengths_A": [5.497, 5.497, 11.102], "face": "(101)", "cells_in_the_ending": 1, "outer_planes_before_relaxing": "S, In at 0.8 Å, S at 1.4 Å, In at 2.0 Å", "on_the_relaxed_bare_face": "each element's outermost atom lies at a depth of 0.0 Å for S, 1.3 Å for In and 3.1 Å for Cu", "hse06_gap_eV": 1.19, "r2scan_rvv10_gap_without_spin_orbit_coupling_eV": 0.36, "spin_orbit_coupling_included": true, "bare_ionisation_energy_eV": 5.99, "bare_electron_affinity_eV": 4.8}, "film": {"formula": "Ge3N4", "space_group": "P31c", "lattice_lengths_A": [8.207, 8.207, 5.936], "face": "(10-10)", "cells_in_the_ending": 1, "outer_planes_before_relaxing": "Ge, GeN at 0.7 Å, N₄ at 1.3 Å, Ge at 1.8 Å (the cut goes through a plane of Ge₂, and leaves it partly filled, with Ge)", "on_the_relaxed_bare_face": "each element's outermost atom lies at a depth of 0.0 Å for Ge and 0.1 Å for N", "note": "The lattice lengths are the unstrained crystal's, and the bare levels the strained film's.", "hse06_gap_eV": 3.82, "r2scan_rvv10_gap_without_spin_orbit_coupling_eV": 2.77, "spin_orbit_coupling_included": true, "bare_ionisation_energy_eV": 6.75, "bare_electron_affinity_eV": 2.93}, "fit": "2 cells of Ge₃N₄(10-10) on 3 of CuInS₂(101), with [1-21-3] along [1-3-1], in 102.2 Å² and 288 atoms; the film is strained by +4.4% and +0.5% in the plane and −1.5% along its normal", "values": {"valence_offset_eV": -2.01, "conduction_offset_eV": 0.63, "work_of_separation_J_per_m2": 1.13, "shortest_distance_across_A": 2.06, "interface_dipole_eV": -1.24, "alignment": "straddling (type I), with the lower conduction edge in CuInS₂ and the higher valence edge in CuInS₂"}, "standard_errors": {}, "definitions": {"valence_offset_eV": "The film's valence edge less the substrate's.", "conduction_offset_eV": "The film's conduction edge less the substrate's.", "work_of_separation_J_per_m2": "The energy to part the interface into two relaxed slabs, with the film still strained.", "shortest_distance_across_A": "The shortest distance between an atom of the substrate and one of the film.", "interface_dipole_eV": "How far joining raises the film's levels against the substrate's, from where a common vacuum level puts them."}, "search": ["the learned potential PET-MAD, with D3's dispersion, relaxed 64 placings of 2 pairs of endings, and has a work of separation of 1.18 J/m² for this one", "CuInS₂ ends, before relaxing and in one cell of its face, in S, In at 0.8 Å, S at 1.4 Å, In at 2.0 Å", "Ge₃N₄ ends, before relaxing and in one cell of its face, in Ge, GeN at 0.7 Å, N₄ at 1.3 Å, Ge at 1.8 Å (the cut goes through a plane of Ge₂, and leaves it partly filled, with Ge)"], "other_endings": ["in the same DFT with CuInS₂ ending in Cu, S at 0.6 Å, Cu at 1.2 Å, S at 1.7 Å, which ranks 0.08 J/m² behind: valence offset −1.23 eV, conduction offset +1.41 eV, dipole −0.38 eV and work of separation 1.05 J/m², with a bare ionisation energy of 5.90 eV for CuInS₂ and N–Cu nearest across (its joined cell's furthest atom, of Cu, moved 2.32 Å; less sure, for states deep in a bare slab's gap, a rearranged joined cell and the start of a reaction or of mixing)"], "bonding": "shortest distance across 2.06 Å (N–In, the film's atom first); contacts within 1.17 times their covalent radii and 0.7 Å of both atoms' shortest: N–In 4.9 per nm² at 2.06–2.48 Å, Ge–S 2.9 per nm² at 2.16–2.30 Å", "structure": {"cell_A": [[8.246, 6.194, 0.0], [-8.246, 6.194, 0.0], [0.0, 0.0, 60.48]], "symbols": "Cu S Cu S In S In S Cu S Cu S In S In S Cu S Cu S In S In S Cu S Cu S In S In S Cu S Cu S In S In S Cu S Cu S In S In S Cu S Cu S In S In S Cu S Cu S In S In S Cu S Cu S In S In S Cu S Cu S In S In S Cu S Cu S In S In S Cu S Cu S In S In S Cu S Cu S In S In S Cu S Cu S In S In S Cu S Cu S In S In S Ge Ge N N N N N Ge Ge Ge Ge N N N N N N Ge Ge Ge Ge N N N N N Ge Ge Ge Ge N N N N N Ge Ge Ge Ge N N N N N N Ge Ge Ge Ge N N N N N Ge Ge Ge Ge N N N N N Ge Ge Ge Ge N N N N N N Ge Ge Ge Ge N N N N N Ge Ge Ge Ge N N N N N Ge Ge Ge Ge N N N N N N Ge Ge Ge Ge N N N N N Ge Ge Ge Ge N N N N N Ge Ge Ge Ge N N N N N N Ge Ge Ge Ge N N N N N Ge Ge Ge Ge N N N N N Ge Ge Ge Ge N N N N N N Ge Ge Ge Ge N N N N N Ge Ge", "substrate_atoms": 120, "positions_from_the_learned_potential_A": [[2.74, 6.86, 8.33], [-1.28, 8.25, 7.7], [3.06, 9.61, 8.98], [-4.26, 5.57, 9.16], [-0.1, 7.64, 9.74], [1.48, 9.43, 10.53], [0.0, 11.35, 11.11], [-1.35, 7.05, 11.85], [2.76, 8.82, 12.33], [-4.28, 4.49, 12.95], [-0.0, 6.34, 13.56], [1.37, 8.12, 14.03], [-0.0, 10.05, 14.79], [-6.71, 5.71, 15.41], [2.75, 7.56, 16.03], [-4.12, 3.29, 16.78], [-5.5, 5.07, 17.26], [1.21, 6.92, 17.87], [-0.0, 8.78, 18.49], [1.37, 10.56, 18.96], [2.75, 6.29, 19.72], [-1.21, 8.14, 20.34], [2.75, 10.0, 20.95], [-4.12, 5.73, 21.71], [-0.0, 7.51, 22.18], [1.21, 9.36, 22.8], [-0.0, 11.22, 23.41], [-1.37, 6.81, 23.89], [2.75, 8.73, 24.65], [-3.96, 4.39, 25.26], [0.0, 6.24, 25.88], [1.35, 8.19, 26.6], [-0.15, 9.91, 27.21], [-7.05, 5.61, 27.7], [2.73, 7.33, 28.24], [-1.24, 9.11, 29.02], [-5.75, 4.66, 29.58], [1.23, 7.02, 29.92], [1.32, 8.02, 32.1], [0.86, 10.48, 31.37], [-2.75, 6.86, 8.33], [1.46, 2.06, 7.7], [-2.44, 9.61, 8.98], [6.74, 5.57, 9.16], [-5.6, 7.64, 9.74], [4.22, 3.24, 10.53], [2.75, 5.15, 11.11], [-6.85, 7.05, 11.85], [-2.74, 8.82, 12.33], [-1.53, 10.68, 12.95], [-5.5, 6.34, 13.56], [-4.12, 8.12, 14.03], [2.75, 3.85, 14.79], [4.28, 5.71, 15.41], [-2.75, 7.56, 16.03], [-1.37, 9.48, 16.78], [5.5, 5.07, 17.26], [-4.28, 6.92, 17.87], [2.75, 2.58, 18.49], [4.12, 4.37, 18.96], [-2.75, 6.29, 19.72], [1.53, 1.95, 20.34], [-2.75, 10.0, 20.95], [6.87, 5.73, 21.71], [-5.5, 7.51, 22.18], [3.96, 3.17, 22.8], [2.75, 5.02, 23.41], [-6.87, 6.81, 23.89], [-2.75, 8.73, 24.65], [-1.21, 10.58, 25.26], [-5.5, 6.24, 25.88], [-4.2, 8.22, 26.61], [2.58, 3.77, 27.26], [4.01, 5.55, 27.66], [-2.42, 7.7, 27.85], [1.46, 3.11, 29.09], [5.83, 4.96, 29.34], [-4.6, 6.55, 30.9], [-6.97, 6.73, 32.09], [4.07, 5.53, 30.97], [-0.01, 0.66, 8.33], [4.21, 8.25, 7.7], [0.31, 3.42, 8.98], [1.24, 5.57, 9.16], [5.39, 7.64, 9.74], [-1.27, 3.24, 10.53], [-2.75, 5.15, 11.11], [4.14, 7.05, 11.85], [0.01, 2.63, 12.33], [1.21, 4.49, 12.95], [5.5, 6.34, 13.56], [-1.37, 1.93, 14.03], [-2.75, 3.85, 14.79], [-1.21, 5.71, 15.41], [-0.0, 1.36, 16.03], [1.37, 3.29, 16.78], [0.0, 5.07, 17.26], [6.71, 6.92, 17.87], [-2.75, 2.58, 18.49], [-1.37, 4.37, 18.96], [-0.0, 0.1, 19.72], [4.28, 8.14, 20.34], [-0.0, 3.8, 20.95], [1.37, 5.73, 21.71], [5.5, 7.51, 22.18], [-1.53, 3.17, 22.8], [-2.75, 5.02, 23.41], [4.12, 6.81, 23.89], [-0.0, 2.54, 24.65], [1.53, 4.39, 25.26], [5.5, 6.24, 25.88], [-1.36, 1.97, 26.64], [-2.81, 3.69, 27.16], [-1.61, 5.6, 27.66], [0.16, 1.46, 28.29], [4.07, 9.1, 28.86], [-0.05, 4.96, 29.54], [7.26, 6.89, 30.15], [5.32, 8.24, 30.87], [-1.76, 4.3, 31.31], [5.03, 7.55, 52.78], [-1.65, 4.6, 52.21], [-3.02, 5.74, 52.73], [-2.36, 2.8, 52.27], [-0.03, 5.05, 52.57], [3.27, 7.4, 52.32], [2.58, 4.24, 51.92], [3.64, 5.64, 51.68], [2.78, 2.58, 51.15], [-2.38, 2.66, 50.34], [0.88, 4.54, 51.11], [1.09, 2.69, 50.43], [-1.6, 4.32, 50.27], [4.14, 5.78, 49.93], [-4.12, 8.79, 49.89], [-1.5, 7.31, 49.92], [1.2, 5.89, 49.78], [0.3, 1.32, 49.46], [-2.37, 5.75, 49.38], [2.75, 5.73, 48.77], [-4.5, 8.8, 48.13], [2.81, 7.28, 47.75], [2.84, 4.18, 47.75], [0.0, 1.68, 47.63], [-2.32, 5.84, 47.54], [-2.88, 2.74, 47.23], [-1.69, 1.32, 46.97], [1.44, 1.31, 46.53], [-2.68, 4.41, 46.4], [2.43, 4.41, 45.96], [1.24, 5.84, 45.7], [1.81, 2.74, 45.38], [4.12, 4.77, 45.29], [-1.28, 7.28, 45.18], [-1.32, 4.19, 45.17], [-0.35, 5.71, 44.75], [-1.38, 2.62, 44.15], [1.76, 2.62, 43.54], [-3.86, 4.41, 43.51], [-3.02, 2.74, 43.28], [2.62, 4.18, 42.97], [0.02, 5.72, 42.96], [0.02, 2.62, 42.96], [2.62, 7.28, 42.95], [-3.02, 5.84, 42.64], [4.38, 7.51, 42.42], [1.76, 5.71, 42.38], [-1.38, 5.71, 41.77], [-0.35, 2.61, 41.17], [-1.31, 7.28, 40.75], [-1.28, 4.18, 40.74], [4.12, 7.87, 40.63], [1.81, 5.84, 40.54], [1.24, 2.74, 40.22], [-5.81, 7.51, 39.96], [5.56, 7.51, 39.53], [1.44, 4.41, 39.4], [-1.69, 4.41, 38.96], [-2.88, 5.84, 38.69], [-2.32, 2.74, 38.38], [0.0, 4.77, 38.29], [2.84, 7.28, 38.18], [2.81, 4.19, 38.17], [3.75, 5.72, 37.78], [2.75, 2.62, 37.17], [-2.35, 2.64, 36.52], [0.27, 4.42, 36.48], [1.17, 2.78, 36.17], [-1.49, 4.2, 35.91], [-4.09, 5.72, 36.05], [4.16, 8.86, 35.93], [-1.52, 7.43, 35.68], [1.05, 5.84, 35.56], [0.71, 1.33, 35.05], [-2.4, 5.73, 35.44], [2.71, 5.8, 34.74], [-4.69, 8.84, 34.24], [2.48, 7.5, 33.92], [3.07, 4.36, 33.67], [-0.04, 1.57, 33.37], [-2.62, 6.18, 33.66], [5.17, 8.47, 33.01], [6.47, 7.43, 33.66], [-3.53, 5.22, 32.42], [-3.22, 7.55, 52.78], [-1.65, 10.8, 52.21], [5.23, 5.74, 52.73], [-2.36, 8.99, 52.27], [-0.03, 11.24, 52.57], [-4.98, 7.4, 52.32], [2.58, 10.43, 51.92], [-4.6, 5.64, 51.68], [2.78, 8.77, 51.15], [-2.38, 8.85, 50.34], [0.88, 10.73, 51.11], [1.09, 8.89, 50.43], [-1.6, 10.52, 50.27], [-4.1, 5.78, 49.93], [4.12, 8.79, 49.89], [6.74, 7.31, 49.92], [-7.04, 5.89, 49.78], [0.3, 7.52, 49.46], [5.88, 5.75, 49.38], [-5.5, 5.73, 48.77], [3.75, 8.8, 48.13], [-5.44, 7.28, 47.75], [-5.4, 4.18, 47.75], [0.0, 7.87, 47.63], [5.93, 5.84, 47.54], [-2.88, 8.93, 47.23], [-1.69, 7.51, 46.97], [1.44, 7.51, 46.53], [5.56, 4.41, 46.4], [-5.81, 4.41, 45.96], [-7.01, 5.84, 45.7], [1.81, 8.94, 45.38], [-4.12, 4.77, 45.29], [-1.28, 1.08, 45.18], [-1.32, 10.38, 45.17], [-0.35, 11.9, 44.75], [-1.38, 8.81, 44.15], [1.76, 8.81, 43.54], [4.38, 4.41, 43.51], [-3.02, 8.94, 43.28], [2.62, 10.37, 42.97], [0.02, 11.91, 42.96], [0.02, 8.81, 42.96], [-5.63, 7.28, 42.95], [5.22, 5.84, 42.64], [-3.87, 7.51, 42.42], [-6.49, 5.71, 42.38], [6.86, 5.71, 41.77], [-0.35, 8.81, 41.17], [-1.31, 1.09, 40.75], [-1.28, 10.37, 40.74], [-4.12, 7.87, 40.63], [-6.44, 5.84, 40.54], [1.24, 8.93, 40.22], [2.43, 7.51, 39.96], [-2.68, 7.51, 39.53], [1.44, 10.61, 39.4], [-1.69, 10.61, 38.96], [5.36, 5.84, 38.69], [-2.32, 8.94, 38.38], [0.0, 10.97, 38.29], [-5.41, 7.28, 38.18], [-5.44, 4.19, 38.17], [-4.49, 5.71, 37.81], [2.78, 8.82, 37.14], [-2.39, 8.83, 36.57], [0.28, 10.59, 36.52], [1.14, 8.95, 36.27], [-1.5, 10.37, 36.06], [4.09, 5.78, 36.0], [-4.11, 8.83, 35.99], [-1.52, 1.18, 35.62], [-7.12, 5.71, 35.52], [0.48, 7.59, 35.2], [5.84, 5.65, 35.53], [-5.4, 5.66, 34.79], [3.78, 8.82, 34.12], [-5.76, 7.34, 34.02], [-4.84, 4.38, 33.53], [-0.15, 8.1, 33.54], [5.94, 5.66, 33.69], [-3.18, 8.98, 33.14], [-1.89, 7.85, 33.67], [4.74, 4.61, 32.82]], "relaxed_positions_A": [[2.74, 6.86, 8.33], [-1.28, 8.25, 7.7], [3.06, 9.61, 8.98], [-4.26, 5.57, 9.16], [-0.1, 7.64, 9.74], [1.48, 9.43, 10.53], [0.0, 11.35, 11.11], [-1.35, 7.05, 11.85], [2.76, 8.82, 12.33], [-4.28, 4.49, 12.95], [0.0, 6.34, 13.56], [1.37, 8.12, 14.03], [0.0, 10.05, 14.79], [-6.71, 5.71, 15.41], [2.75, 7.56, 16.03], [-4.12, 3.29, 16.78], [-5.5, 5.07, 17.26], [1.21, 6.92, 17.87], [0.0, 8.78, 18.49], [1.37, 10.56, 18.96], [2.75, 6.29, 19.72], [-1.21, 8.14, 20.34], [2.75, 10.0, 20.95], [-4.12, 5.73, 21.71], [0.0, 7.51, 22.18], [1.21, 9.36, 22.8], [0.0, 11.22, 23.41], [-1.37, 6.81, 23.89], [2.75, 8.73, 24.65], [-3.96, 4.39, 25.26], [0.0, 6.24, 25.88], [1.34, 8.2, 26.6], [-0.16, 9.91, 27.22], [-7.07, 5.61, 27.69], [2.75, 7.38, 28.2], [-1.24, 9.09, 29.05], [-5.74, 4.67, 29.54], [1.27, 7.01, 29.92], [1.31, 8.06, 32.07], [0.9, 10.5, 31.37], [-2.75, 6.86, 8.33], [1.46, 2.06, 7.7], [-2.44, 9.61, 8.98], [6.74, 5.57, 9.16], [-5.6, 7.64, 9.74], [4.22, 3.24, 10.53], [2.75, 5.15, 11.11], [-6.85, 7.05, 11.85], [-2.74, 8.82, 12.33], [-1.53, 10.68, 12.95], [-5.5, 6.34, 13.56], [-4.12, 8.12, 14.03], [2.75, 3.85, 14.79], [4.28, 5.71, 15.41], [-2.75, 7.56, 16.03], [-1.37, 9.48, 16.78], [5.5, 5.07, 17.26], [-4.28, 6.92, 17.87], [2.75, 2.58, 18.49], [4.12, 4.37, 18.96], [-2.75, 6.29, 19.72], [1.53, 1.95, 20.34], [-2.75, 10.0, 20.95], [6.87, 5.73, 21.71], [-5.5, 7.51, 22.18], [3.96, 3.17, 22.8], [2.75, 5.02, 23.41], [-6.87, 6.81, 23.89], [-2.75, 8.73, 24.65], [-1.21, 10.58, 25.26], [-5.5, 6.24, 25.88], [-4.19, 8.21, 26.63], [2.58, 3.74, 27.26], [4.01, 5.56, 27.67], [-2.43, 7.67, 27.89], [1.49, 3.06, 29.13], [5.85, 4.95, 29.31], [-4.62, 6.58, 30.9], [-7.05, 6.82, 31.98], [4.08, 5.54, 30.97], [-0.01, 0.66, 8.33], [4.21, 8.25, 7.7], [0.31, 3.42, 8.98], [1.24, 5.57, 9.16], [5.39, 7.64, 9.74], [-1.27, 3.24, 10.53], [-2.75, 5.15, 11.11], [4.14, 7.05, 11.85], [0.01, 2.63, 12.33], [1.21, 4.49, 12.95], [5.5, 6.34, 13.56], [-1.37, 1.93, 14.03], [-2.75, 3.85, 14.79], [-1.21, 5.71, 15.41], [0.0, 1.36, 16.03], [1.37, 3.29, 16.78], [0.0, 5.07, 17.26], [6.71, 6.92, 17.87], [-2.75, 2.58, 18.49], [-1.37, 4.37, 18.96], [0.0, 0.1, 19.72], [4.28, 8.14, 20.34], [0.0, 3.8, 20.95], [1.37, 5.73, 21.71], [5.5, 7.51, 22.18], [-1.53, 3.17, 22.8], [-2.75, 5.02, 23.41], [4.12, 6.81, 23.89], [0.0, 2.54, 24.65], [1.53, 4.39, 25.26], [5.5, 6.24, 25.88], [-1.36, 1.97, 26.65], [-2.79, 3.72, 27.13], [-1.58, 5.59, 27.69], [0.16, 1.44, 28.27], [4.1, 9.11, 28.85], [-0.0, 4.93, 29.53], [7.3, 6.9, 30.19], [5.31, 8.25, 30.87], [-1.76, 4.31, 31.35], [5.02, 7.56, 52.8], [-1.66, 4.61, 52.22], [-3.03, 5.75, 52.74], [-2.37, 2.81, 52.28], [-0.03, 5.06, 52.58], [3.26, 7.42, 52.34], [2.57, 4.25, 51.94], [3.63, 5.65, 51.7], [2.77, 2.59, 51.16], [-2.39, 2.67, 50.36], [0.87, 4.55, 51.12], [1.08, 2.7, 50.45], [-1.61, 4.33, 50.28], [4.14, 5.79, 49.94], [-4.13, 8.8, 49.91], [-1.51, 7.32, 49.94], [1.19, 5.9, 49.8], [0.29, 1.33, 49.48], [-2.38, 5.76, 49.39], [2.74, 5.74, 48.79], [-4.5, 8.81, 48.15], [2.8, 7.29, 47.77], [2.84, 4.19, 47.76], [-0.01, 1.69, 47.64], [-2.32, 5.85, 47.56], [-2.89, 2.75, 47.24], [-1.7, 1.33, 46.98], [1.43, 1.32, 46.54], [-2.69, 4.42, 46.41], [2.43, 4.42, 45.97], [1.23, 5.85, 45.71], [1.8, 2.75, 45.4], [4.12, 4.78, 45.31], [-1.29, 7.29, 45.19], [-1.32, 4.2, 45.19], [-0.36, 5.72, 44.77], [-1.39, 2.63, 44.17], [1.75, 2.63, 43.55], [-3.87, 4.42, 43.52], [-3.03, 2.75, 43.3], [2.61, 4.19, 42.99], [0.01, 5.73, 42.98], [0.01, 2.63, 42.98], [2.61, 7.29, 42.97], [-3.03, 5.85, 42.66], [4.37, 7.52, 42.43], [1.75, 5.72, 42.4], [-1.39, 5.72, 41.79], [-0.36, 2.62, 41.19], [-1.32, 7.29, 40.77], [-1.29, 4.19, 40.76], [4.12, 7.88, 40.64], [1.8, 5.85, 40.56], [1.23, 2.75, 40.24], [-5.82, 7.52, 39.98], [5.56, 7.52, 39.54], [1.43, 4.42, 39.41], [-1.7, 4.42, 38.97], [-2.89, 5.85, 38.71], [-2.32, 2.75, 38.39], [-0.01, 4.78, 38.31], [2.83, 7.29, 38.19], [2.8, 4.2, 38.18], [3.74, 5.73, 37.79], [2.75, 2.64, 37.17], [-2.35, 2.65, 36.53], [0.27, 4.43, 36.49], [1.17, 2.79, 36.19], [-1.5, 4.22, 35.94], [-4.1, 5.71, 36.06], [4.16, 8.86, 35.95], [-1.52, 7.44, 35.67], [1.07, 5.84, 35.58], [0.74, 1.35, 35.03], [-2.4, 5.75, 35.44], [2.71, 5.78, 34.75], [-4.68, 8.85, 34.24], [2.42, 7.51, 33.99], [3.09, 4.37, 33.67], [-0.05, 1.6, 33.38], [-2.66, 6.21, 33.67], [5.13, 8.45, 33.03], [6.46, 7.45, 33.67], [-3.54, 5.23, 32.42], [-3.23, 7.56, 52.8], [-1.66, 10.81, 52.22], [5.22, 5.75, 52.74], [-2.37, 9.0, 52.28], [-0.03, 11.25, 52.58], [-4.99, 7.42, 52.34], [2.57, 10.44, 51.94], [-4.61, 5.65, 51.7], [2.77, 8.79, 51.16], [-2.39, 8.86, 50.36], [0.87, 10.74, 51.12], [1.08, 8.9, 50.45], [-1.61, 10.53, 50.28], [-4.11, 5.79, 49.94], [4.11, 8.8, 49.91], [6.74, 7.32, 49.94], [-7.05, 5.9, 49.8], [0.29, 7.53, 49.48], [5.87, 5.76, 49.39], [-5.51, 5.74, 48.79], [3.74, 8.81, 48.15], [-5.44, 7.29, 47.77], [-5.41, 4.19, 47.76], [-0.01, 7.88, 47.64], [5.92, 5.85, 47.56], [-2.89, 8.94, 47.24], [-1.7, 7.52, 46.98], [1.43, 7.52, 46.54], [5.56, 4.42, 46.41], [-5.82, 4.42, 45.97], [-7.01, 5.85, 45.71], [1.8, 8.95, 45.4], [-4.13, 4.78, 45.31], [-1.29, 1.09, 45.19], [-1.32, 10.39, 45.19], [-0.36, 11.91, 44.77], [-1.39, 8.82, 44.17], [1.75, 8.82, 43.55], [4.37, 4.42, 43.52], [-3.03, 8.95, 43.3], [2.61, 10.38, 42.99], [0.01, 11.92, 42.98], [0.01, 8.82, 42.98], [-5.64, 7.29, 42.97], [5.22, 5.85, 42.66], [-3.87, 7.52, 42.43], [-6.5, 5.72, 42.4], [6.86, 5.72, 41.79], [-0.36, 8.82, 41.19], [-1.32, 1.1, 40.77], [-1.29, 10.38, 40.76], [-4.13, 7.88, 40.64], [-6.44, 5.85, 40.56], [1.23, 8.94, 40.24], [2.43, 7.52, 39.98], [-2.69, 7.52, 39.54], [1.43, 10.62, 39.41], [-1.7, 10.62, 38.97], [5.36, 5.85, 38.71], [-2.32, 8.95, 38.39], [-0.01, 10.98, 38.31], [-5.41, 7.29, 38.19], [-5.45, 4.2, 38.18], [-4.49, 5.72, 37.81], [2.77, 8.83, 37.15], [-2.38, 8.83, 36.57], [0.29, 10.61, 36.52], [1.15, 8.98, 36.27], [-1.5, 10.38, 36.1], [4.09, 5.77, 36.01], [-4.11, 8.83, 36.0], [-1.54, 1.19, 35.63], [-7.1, 5.74, 35.55], [0.57, 7.61, 35.14], [5.84, 5.66, 35.53], [-5.41, 5.68, 34.78], [3.75, 8.83, 34.14], [-5.77, 7.37, 34.04], [-4.83, 4.39, 33.55], [-0.15, 8.09, 33.52], [5.95, 5.66, 33.71], [-3.17, 9.0, 33.16], [-1.88, 7.86, 33.67], [4.77, 4.63, 32.8]], "largest_force_eV_per_A": 0.02}, "notes_on_the_results": {"warnings": ["The slab of Ge₃N₄ carries a field, by which its levels are put 0.20 eV lower at the interface than in its middle. The values are less sure for that.", "Alone, the slab of Ge₃N₄ has states deep in its gap, as a face that isn't fully reconstructed does. Its bare levels, the dipole and the work may therefore be far from a real surface's, and so may the line-up where the crystals hardly bond.", "The joined cell has rearranged, moving an atom of In in CuInS₂ by 2.7 Å, and another search could end elsewhere."]}, "run_times": ["structure search with the learned potential PET-MAD and D3 (288 atoms): 1,241 s on 16 vCPUs (AMD EPYC).", "r²SCAN+rVV10 potentials and edges of a bulk crystal in our DFT code, 2 runs (8 to 28 atoms): 5 to 26 s each on 16 vCPUs (AMD EPYC).", "HSE06 band edges of a bulk crystal in our DFT code (8 atoms): 9 s on 16 vCPUs (AMD EPYC).", "HSE06 band edges of a bulk crystal in our DFT code (28 atoms): 16 s on 60 vCPUs (AMD EPYC).", "r²SCAN+rVV10 relaxation of a slab in our DFT code, 5 runs (120 to 288 atoms): 89 to 1,672 s each on 16 vCPUs (AMD EPYC).", "r²SCAN+rVV10 single point of a slab in our DFT code, 5 runs (120 to 288 atoms): 57 to 781 s each on 16 vCPUs (AMD EPYC)."]}